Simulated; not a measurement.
{"formula": "BaCaSc2F10", "space_group": "I4/mmm", "property": "orbital make-up of the electronic states", "method": {"name": "r²SCAN, with Löwdin's projections of the states", "program": "our DFT code", "known_error": "In our tests on 61 crystals, our DFT code and VASP agreed within 0.05 eV on a centre and 1 point on a share nine times in ten, but another choice of orbitals often changes a share by 10 to 60% of itself, and typically moves a centre by 0.1 eV, or by 0.3 for an early metal's d and 0.7 for a metal's p."}, "notes": ["Our DFT code projects the states on free atoms' orbitals, made orthogonal by Löwdin's method, and our own script averages over energy, so counts and shares are approximate.", "A shell's centre is the mean energy of the middle 80% of its filled states, over all its element's atoms, and its marks are the means around their 10% and 90% points. Its count includes its share of the bonds, so a formally empty shell has one too.", "What a shell has below the lowest energy that is counted, as in the 2s bands of N, O and F, is left out, so its count can be short.", "Energies are from the valence-band top, and states are counted down to −12 eV, or −17 for Ba 5p. A shell may have gaps between its marks, so its centre is a mean and needn't be a level. Weight in a distant band can pull a mark far out, and the centre too.", "The shares of the highest filled and the lowest empty state are means over any states that are degenerate with them. Those within 0.3 eV can differ, since a flatter band nearby can outweigh that state.", "The rest of the states lies in shells that aren't named, such as most elements' outer s, or in no orbital, as between the atoms. Most metals' empty p shells aren't projected on, so their neighbours' counts and shares take in part of that weight.", "The empty d shells of Ba and Ca are projected on for the shares, and not for the counts.", "The d shells of Ba, Ca and Sc are wide enough to take in part of the neighbours' states, so their weight in the filled states can be too high.", "These states are calculated without spin–orbit coupling, which would split Ba 5p.", "The remaining notes are on the crystal's structure and ground state.", "The gap of a halide in r²SCAN is typically 25 to 35% too narrow, by our tests."], "values": {"filled_shells": {"Ba 5p": {"electrons_per_atom": 5.9, "centre_eV": -8.6, "lower_mark_eV": -8.6, "upper_mark_eV": -7.5}, "Sc 3d": {"electrons_per_atom": 1.0, "centre_eV": -2.36, "lower_mark_eV": -3.2, "upper_mark_eV": -1.2}, "F 2p": {"electrons_per_atom": 5.7, "centre_eV": -1.54, "lower_mark_eV": -3.0, "upper_mark_eV": -0.2}}, "shares_within_0.3_eV_of_the_valence_band_top_percent": {"F 2p": 98, "the rest": 1}, "shares_within_0.3_eV_of_the_conduction_band_bottom_percent": {"Sc 3d": 91, "F 2p": 6, "the rest": 2}, "shares_of_the_highest_filled_state_percent": {"F 2p": 99}, "shares_of_the_lowest_empty_state_percent": {"Sc 3d": 92, "F 2p": 6, "the rest": 1}}, "structure": {"cell": {"a": 7.8, "c": 11.408}, "sites": [["Ba", "4d", 0, 0.5, 0.25], ["Ca", "4e", 0, 0, 0.2576], ["Sc", "8h", 0.2615, 0.2615, 0], ["F", "8i", 0.3285, 0, 0], ["F", "16m", 0.1786, 0.1786, 0.1588], ["F", "16n", 0, 0.2319, 0.3943]], "relaxed_in": "r²SCAN", "starting_structure": "a guess, made by putting other elements into another crystal's structure, and relaxing or resizing it with learned potentials"}, "ground_state": {"method": "r²SCAN", "program": "our DFT code", "energy_above_hull_meV_per_atom": 2, "magnetic_order": "none"}, "notes_on_the_results": {"notes": ["The highest energy at which Ba 5p holds most of the states is −8.50 eV, and the next band begins 4.85 eV above that."]}, "run_times": {"this_property": ["Our DFT code, r²SCAN single point with density of states, 2 runs (28 atoms, 5×5×5 k-mesh, 10×10×10 k-mesh for the density of states): 34 to 36 s each on 16 vCPUs (AMD EPYC).", "Of these, the runs added for the analysis of the shells (methods run: r²SCAN) used 9.6 vCPU-minutes.", "Of these, the runs added for the analysis of the band edges (methods run: r²SCAN) used 9.1 vCPU-minutes.", "A calculation may also rest on runs that weren't added for it."]}}